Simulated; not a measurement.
{"formula": "Sr6Au(CN2)2N3", "space_group": "P2_12_12", "property": "elastic stiffness", "method": {"name": "r²SCAN, from the stresses under strains of about 1% with the atoms relaxed, at 0 K", "program": "dft", "known_error": "In our tests of r²SCAN on semiconductors and insulators without moments, the bulk modulus was typically 6% from the measured one (167 crystals), and the shear modulus 4%, mostly too high (57)."}, "notes": ["The constants are the independent ones, in Voigt's notation, with x along a and y in the plane of a and b.", "The first three moduli are a polycrystal's, as Hill's means of Reuss's and Voigt's bounds, and they give the sound speeds and the Debye temperature. The hydrostatic bulk modulus is a single crystal's, in the limit of zero pressure. The minimum conductivity is Cahill's estimate of what vibrations alone would carry in the same solid fully disordered, at high temperature, and isn't the crystal's.", "An elastically stable crystal can still have unstable vibrations.", "The values leave out spin–orbit coupling.", "The remaining notes are on the crystal's structure and ground state.", "The gap in r²SCAN is typically 20 to 30% too narrow, by our tests."], "structure": {"cell": {"a": 10.068, "b": 14.694, "c": 3.837}, "sites": [["Sr", "4c", 0.0675, 0.3897, 0.4634], ["Sr", "4c", 0.1094, 0.8296, 0.984], ["Sr", "4c", 0.2414, 0.5523, 0.9587], ["Au", "2a", 0, 0, 0.5144], ["C", "4c", 0.2216, 0.2136, 0.661], ["N", "2b", 0, 0.5, 0.9547], ["N", "4c", 0.1253, 0.2377, 0.8349], ["N", "4c", 0.1746, 0.6899, 0.4848], ["N", "4c", 0.1874, 0.9375, 0.5153]], "relaxed_in": "r²SCAN", "starting_structure": "a guess, made by putting other elements into another crystal's structure, and relaxing or resizing it with learned potentials"}, "values": {"bulk_modulus_GPa": 62.8, "shear_modulus_GPa": 28.3, "young_modulus_GPa": 73.9, "poisson_ratio": 0.3, "elastically_stable": true, "elastic_constants_GPa": {"C11": 133, "C12": 47.3, "C13": 37.5, "C22": 103, "C23": 32.7, "C33": 102, "C44": 21.6, "C55": 20.3, "C66": 31.7}, "density_g_per_cm3": 4.94, "hydrostatic_bulk_modulus_GPa": 62.0, "bulk_modulus_bounds_GPa": [62.0, 63.6], "shear_modulus_bounds_GPa": [27.3, 29.4], "universal_anisotropy_index": 0.4, "bulk_over_shear_modulus": 2.21, "young_moduli_along_x_y_z_GPa": [105, 81.7, 86.9], "linear_compressibilities_along_x_y_z_per_TPa": [3.54, 6.01, 6.58], "longitudinal_sound_speed_km_per_s": 4.51, "transverse_sound_speed_km_per_s": 2.39, "mean_sound_speed_km_per_s": 2.68, "debye_temperature_K": 305, "minimum_lattice_thermal_conductivity_W_per_m_K": 0.76}, "ground_state": {"method": "r²SCAN", "program": "dft", "energy_above_hull_meV_per_atom": 0, "magnetic_order": "none"}, "run_times": {"this_property": ["r²SCAN relaxation in a fixed cell for the elastic constants, 7 runs (32 atoms, 32 k-points): from 43 s (4 steps) to 70 s (6 steps) on 16 vCPUs (AMD EPYC), summing to 6.0 min."]}}